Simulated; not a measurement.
{"series": "Diffusion of B along the Σ7 (21-30)[0001] symmetric tilt boundary of metals", "what_changes": "the host", "about": "These values are gathered from the members' own records, and the series may have further members that aren't given here. A pair of members is compared in the methods that have both. The methods disagree on it if two put it in opposite orders, each by more than any stated margin, and it's otherwise too close to tell if one is within that margin. Signs are counted likewise. A percentage is null where the mean size is within the margin. Agreement between methods doesn't show that they're right.", "quantities": [{"quantity": "activation energy in the easiest direction, in eV", "methods_and_checks": [{"for": ["Co (hcp)"], "about": "Each activation energy counts from the lowest state in its own cell, so a boundary that binds the mover can have a higher one than the crystal and still carry more. H, B, C, N and O were made to travel only as interstitials. This sort missed its lab check, of activation energies in metals. Differences between guests in one metal were off by 0.41 eV, or 148% of their measured size. Differences between metals' self-diffusion were off by 0.50 eV, or 54% of their measured size. Most guests' measurements are of the triple product, which includes segregation, and were compared with the route's top over the guest in the perfect crystal. The median of three of our higher-energy boundaries stood for a polycrystal. Each was taken in its easiest direction, though a real polycrystal needs the harder ones too."}, {"for": ["Ru (hcp)"], "about": "r²SCAN forms and saddles in the DFT code, from a learned potential's search, with the other methods as single points on those structures, scaled to their own lattices. They're at 0 K, with one defect in a small periodic cell. Each activation energy counts from the lowest state in its own cell, so a boundary that binds the mover can have a higher one than the crystal and still carry more. H, B, C, N and O were made to travel only as interstitials. This sort missed its lab check, of activation energies in metals. Differences between guests in one metal were off by 0.41 eV, or 148% of their measured size. Differences between metals' self-diffusion were off by 0.50 eV, or 54% of their measured size. Most guests' measurements are of the triple product, which includes segregation, and were compared with the route's top over the guest in the perfect crystal. The median of three of our higher-energy boundaries stood for a polycrystal. Each was taken in its easiest direction, though a real polycrystal needs the harder ones too."}], "members": [{"member": "Co (hcp)"}, {"member": "Ru (hcp)", "r²SCAN": 1.12, "PBEsol": 1.24, "RPBE": 1.06}]}, {"quantity": "segregation energy of the lowest state, in eV (negative where it's bound)", "methods_and_checks": [{"for": ["Co (hcp)"], "about": "Each activation energy counts from the lowest state in its own cell, so a boundary that binds the mover can have a higher one than the crystal and still carry more. H, B, C, N and O were made to travel only as interstitials. This sort missed its lab check, of activation energies in metals. Differences between guests in one metal were off by 0.41 eV, or 148% of their measured size. Differences between metals' self-diffusion were off by 0.50 eV, or 54% of their measured size. Most guests' measurements are of the triple product, which includes segregation, and were compared with the route's top over the guest in the perfect crystal. The median of three of our higher-energy boundaries stood for a polycrystal. Each was taken in its easiest direction, though a real polycrystal needs the harder ones too."}, {"for": ["Ru (hcp)"], "about": "r²SCAN forms and saddles in the DFT code, from a learned potential's search, with the other methods as single points on those structures, scaled to their own lattices. They're at 0 K, with one defect in a small periodic cell. Each activation energy counts from the lowest state in its own cell, so a boundary that binds the mover can have a higher one than the crystal and still carry more. H, B, C, N and O were made to travel only as interstitials. This sort missed its lab check, of activation energies in metals. Differences between guests in one metal were off by 0.41 eV, or 148% of their measured size. Differences between metals' self-diffusion were off by 0.50 eV, or 54% of their measured size. Most guests' measurements are of the triple product, which includes segregation, and were compared with the route's top over the guest in the perfect crystal. The median of three of our higher-energy boundaries stood for a polycrystal. Each was taken in its easiest direction, though a real polycrystal needs the harder ones too."}], "members": [{"member": "Co (hcp)"}, {"member": "Ru (hcp)", "r²SCAN": -1.95, "PBEsol": -2.08, "RPBE": -1.76}]}, {"quantity": "activation energy in the easiest direction less the perfect crystal's, in eV", "methods_and_checks": [{"for": ["Co (hcp)"], "about": "Each activation energy counts from the lowest state in its own cell, so a boundary that binds the mover can have a higher one than the crystal and still carry more. H, B, C, N and O were made to travel only as interstitials. This sort missed its lab check, of activation energies in metals. Differences between guests in one metal were off by 0.41 eV, or 148% of their measured size. Differences between metals' self-diffusion were off by 0.50 eV, or 54% of their measured size. Most guests' measurements are of the triple product, which includes segregation, and were compared with the route's top over the guest in the perfect crystal. The median of three of our higher-energy boundaries stood for a polycrystal. Each was taken in its easiest direction, though a real polycrystal needs the harder ones too."}, {"for": ["Ru (hcp)"], "about": "r²SCAN forms and saddles in the DFT code, from a learned potential's search, with the other methods as single points on those structures, scaled to their own lattices. They're at 0 K, with one defect in a small periodic cell. Each activation energy counts from the lowest state in its own cell, so a boundary that binds the mover can have a higher one than the crystal and still carry more. H, B, C, N and O were made to travel only as interstitials. This sort missed its lab check, of activation energies in metals. Differences between guests in one metal were off by 0.41 eV, or 148% of their measured size. Differences between metals' self-diffusion were off by 0.50 eV, or 54% of their measured size. Most guests' measurements are of the triple product, which includes segregation, and were compared with the route's top over the guest in the perfect crystal. The median of three of our higher-energy boundaries stood for a polycrystal. Each was taken in its easiest direction, though a real polycrystal needs the harder ones too."}], "members": [{"member": "Co (hcp)"}, {"member": "Ru (hcp)", "r²SCAN": -0.63, "PBEsol": -0.57, "RPBE": -0.6}]}, {"quantity": "activation energy of that mover's dilute flux in the easiest direction less the perfect crystal's, in eV (with the segregation energy counted)", "methods_and_checks": [{"for": ["Co (hcp)"], "about": "Each activation energy counts from the lowest state in its own cell, so a boundary that binds the mover can have a higher one than the crystal and still carry more. H, B, C, N and O were made to travel only as interstitials. This sort missed its lab check, of activation energies in metals. Differences between guests in one metal were off by 0.41 eV, or 148% of their measured size. Differences between metals' self-diffusion were off by 0.50 eV, or 54% of their measured size. Most guests' measurements are of the triple product, which includes segregation, and were compared with the route's top over the guest in the perfect crystal. The median of three of our higher-energy boundaries stood for a polycrystal. Each was taken in its easiest direction, though a real polycrystal needs the harder ones too."}, {"for": ["Ru (hcp)"], "about": "r²SCAN forms and saddles in the DFT code, from a learned potential's search, with the other methods as single points on those structures, scaled to their own lattices. They're at 0 K, with one defect in a small periodic cell. Each activation energy counts from the lowest state in its own cell, so a boundary that binds the mover can have a higher one than the crystal and still carry more. H, B, C, N and O were made to travel only as interstitials. This sort missed its lab check, of activation energies in metals. Differences between guests in one metal were off by 0.41 eV, or 148% of their measured size. Differences between metals' self-diffusion were off by 0.50 eV, or 54% of their measured size. Most guests' measurements are of the triple product, which includes segregation, and were compared with the route's top over the guest in the perfect crystal. The median of three of our higher-energy boundaries stood for a polycrystal. Each was taken in its easiest direction, though a real polycrystal needs the harder ones too."}], "members": [{"member": "Co (hcp)"}, {"member": "Ru (hcp)", "r²SCAN": -2.59, "PBEsol": -2.65, "RPBE": -2.36}]}]}